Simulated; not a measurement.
{"material": "P6₃/mmc WS₂(0001) on Pnna BiTaO₄(010)", "family": "junctions of semiconductors and insulators", "design": {"substrate": "BiTaO4", "film": "WS2", "fit": 1}, "method": "One abrupt interface between two stoichiometric slabs in vacuum, at 0 K, with the film strained to the substrate. Indices are on the axes of each space group's standard setting. Each crystal was relaxed beforehand in r²SCAN+rVV10 in VASP. The learned potential PET-MAD ranked its faces and endings, and with D3 chose the arrangement, and but for magnetic metals and some other magnets set the film's thinning and inner displacements and each slab's far face, which DFT holds as they are. r²SCAN+rVV10 in our DFT code (PAW, 480 eV, dipole correction) relaxed up to 6 Å on each side of the interface, and the same atoms of each slab alone, for up to three pairs of endings. The values are those of the pair with the highest work of separation less the cost of its two cuts, which is the potential's less what the bare slabs gain in DFT. Band edges are those of the unstrained bulk crystals in HSE06, plus any spin–orbit shift from r²SCAN in VASP, lined up by the atoms' potentials in each slab's middle, and followed to the interface along any field there.", "check_against_measurements": {"summary": "The valence offsets were compared with published measurements on 103 pairs, whatever face was measured, and the conduction offsets on 40, many of them derived from measured gaps. They were 0.91 and 0.93 eV off (root mean square). Half of the valence offsets were within 0.38 eV, but 19 missed by over 1 eV, and the worst by 3.9 eV. Sorted afterwards, those with a face that is said to be made neutral by a partly filled plane, or with a warning of a field, did no better than predicting no change, and those with a gap of over 6 eV were about 1.2 eV off. The work and the dipole are unchecked. About a fifth of the library was added after this comparison: most of its magnets, ordered alloys and semimetals, every crystal of over 24 atoms, and those with Pr, Nd or a noble gas.", "properties": {"valence offset": {"bar": "missed, with a mean error in a change of 0.92 eV, against a bar of 0.35 and 1.76 for predicting no change", "least_change_taken_as_resolved": "0.95 eV"}, "conduction offset": {"bar": "missed, with a mean error in a change of 0.70 eV, against a bar of 0.35 and 1.42 for predicting no change", "least_change_taken_as_resolved": "0.95 eV"}}}, "warnings": ["Nothing tests how far the two crystals would react in time, or whether this interface could be grown. Other faces, endings or oxygen contents can give very different values."], "caution": "Some of these results are doubtful; see the notes after them.", "substrate": {"formula": "BiTaO4", "space_group": "Pnna", "lattice_lengths_A": [5.634, 11.756, 4.963], "face": "(010)", "cells_in_the_ending": 1, "outer_planes_before_relaxing": "Bi, O₂ at 1.1 Å, O₂ at 2.3 Å, Ta₂ at 2.9 Å (the cut goes through a plane of Bi₂, and leaves it partly filled, with Bi)", "on_the_relaxed_bare_face": "each element's outermost atom lies at a depth of 0.0 Å for Bi, 0.4 Å for O and 2.2 Å for Ta", "hse06_gap_eV": 4.21, "r2scan_rvv10_gap_without_spin_orbit_coupling_eV": 3.47, "spin_orbit_coupling_included": true, "bare_ionisation_energy_eV": 5.96, "bare_electron_affinity_eV": 1.75}, "film": {"formula": "WS2", "space_group": "P6_3/mmc", "lattice_lengths_A": [3.167, 3.167, 12.419], "face": "(0001)", "cells_in_the_ending": 1, "outer_planes_before_relaxing": "S, W at 1.6 Å", "on_the_relaxed_bare_face": "each element's outermost atom lies at a depth of 0.0 Å for S and 1.5 Å for W", "note": "The lattice lengths are the unstrained crystal's, and the bare levels the strained film's.", "hse06_gap_eV": 1.5, "r2scan_rvv10_gap_without_spin_orbit_coupling_eV": 1.11, "spin_orbit_coupling_included": true, "bare_ionisation_energy_eV": 5.64, "bare_electron_affinity_eV": 4.14}, "fit": "6 cells of WS₂(0001) on 2 of BiTaO₄(010), with [1-100] along [100], in 55.9 Å² and 168 atoms; the film is strained by +4.5% and +2.7% in the plane and −1.2% along its normal", "values": {"valence_offset_eV": 0.4, "conduction_offset_eV": -2.31, "work_of_separation_J_per_m2": 0.26, "shortest_distance_across_A": 3.36, "interface_dipole_eV": 0.08, "alignment": "straddling (type I), with the lower conduction edge in WS₂ and the higher valence edge in WS₂"}, "standard_errors": {}, "definitions": {"valence_offset_eV": "The film's valence edge less the substrate's.", "conduction_offset_eV": "The film's conduction edge less the substrate's.", "work_of_separation_J_per_m2": "The energy to part the interface into two relaxed slabs, with the film still strained.", "shortest_distance_across_A": "The shortest distance between an atom of the substrate and one of the film.", "interface_dipole_eV": "How far joining raises the film's levels against the substrate's, from where a common vacuum level puts them."}, "search": ["the learned potential PET-MAD, with D3's dispersion, relaxed 32 placings, and has a work of separation of 0.35 J/m² for this one", "BiTaO₄ ends, before relaxing and in one cell of its face, in Bi, O₂ at 1.1 Å, O₂ at 2.3 Å, Ta₂ at 2.9 Å (the cut goes through a plane of Bi₂, and leaves it partly filled, with Bi)", "WS₂ ends, before relaxing and in one cell of its face, in S, W at 1.6 Å"], "other_endings": [], "bonding": "shortest distance across 3.36 Å (S–Bi, the film's atom first); contacts within 1.17 times their covalent radii and 0.7 Å of both atoms' shortest: none", "structure": {"cell_A": [[0.0, 5.634, 0.0], [-9.926, 0.0, 0.0], [0.0, 0.0, 60.48]], "symbols": "Bi O O O O Ta Ta O O O O Bi Bi O O O O Ta Ta O O O O Bi Bi O O O O Ta Ta O O O O Bi Bi O O O O Ta Ta O O O O Bi Bi O O O O Ta Ta O O O O Bi Bi O O O O Ta Ta O O O O Bi Bi O O O O Ta Ta O O O O Bi Bi O O O O Ta Ta O O O O Bi S W S S W S S W S S W S S W S S W S S W S S W S S W S S W S S W S S W S S W S S W S S W S S W S S W S S W S S W S S W S S W S S W S S W S S W S", "substrate_atoms": 96, "positions_from_the_learned_potential_A": [[-1.39, 4.12, 6.86], [-4.66, 5.0, 7.58], [-0.61, 2.3, 7.44], [-2.52, 0.7, 8.69], [-2.39, 3.68, 8.67], [-1.25, 1.94, 9.24], [-3.83, 4.87, 9.33], [-4.99, 0.69, 10.01], [-9.87, 3.45, 9.96], [-2.94, 5.13, 11.11], [-2.09, 2.34, 11.01], [-1.36, 4.23, 12.21], [-3.6, 1.41, 12.21], [-2.04, 0.49, 13.35], [-2.92, 3.31, 13.35], [-0.04, 4.84, 14.5], [-4.93, 2.02, 14.5], [-3.72, 3.58, 15.15], [-1.24, 0.76, 15.15], [-2.45, 4.84, 15.79], [-2.52, 2.02, 15.79], [-0.44, 0.49, 16.94], [-4.52, 3.31, 16.94], [-1.12, 4.23, 18.09], [-3.84, 1.41, 18.09], [-4.52, 5.14, 19.23], [-0.44, 2.33, 19.23], [-2.52, 0.79, 20.38], [-2.45, 3.61, 20.38], [-1.24, 2.05, 21.02], [-3.72, 4.87, 21.02], [-4.93, 0.79, 21.67], [-0.04, 3.61, 21.67], [-2.92, 5.14, 22.82], [-2.04, 2.33, 22.82], [-1.36, 4.23, 23.96], [-3.6, 1.41, 23.96], [-2.02, 0.48, 25.07], [-2.89, 3.31, 25.16], [-0.2, 4.64, 26.27], [-4.84, 1.93, 26.21], [-3.72, 3.59, 26.99], [-1.12, 0.67, 26.85], [-2.7, 5.06, 27.57], [-2.41, 2.02, 27.46], [-0.38, 0.45, 28.61], [-4.33, 3.09, 28.72], [-3.48, 1.2, 29.19], [-6.35, 4.12, 6.86], [-9.62, 5.0, 7.58], [-5.57, 2.3, 7.44], [-7.48, 0.7, 8.69], [-7.35, 3.68, 8.67], [-6.22, 1.94, 9.24], [-8.79, 4.87, 9.33], [-0.02, 0.69, 10.01], [-4.91, 3.45, 9.96], [-7.91, 5.13, 11.11], [-7.05, 2.34, 11.01], [-6.32, 4.23, 12.21], [-8.57, 1.41, 12.21], [-7.01, 0.49, 13.35], [-7.88, 3.31, 13.35], [-5.0, 4.84, 14.5], [-9.89, 2.02, 14.5], [-8.69, 3.58, 15.15], [-6.2, 0.76, 15.15], [-7.41, 4.84, 15.79], [-7.48, 2.02, 15.79], [-5.4, 0.49, 16.94], [-9.49, 3.31, 16.94], [-6.08, 4.23, 18.09], [-8.8, 1.41, 18.09], [-9.49, 5.14, 19.23], [-5.4, 2.33, 19.23], [-7.48, 0.79, 20.38], [-7.41, 3.61, 20.38], [-6.2, 2.05, 21.02], [-8.69, 4.87, 21.02], [-9.89, 0.79, 21.67], [-5.0, 3.61, 21.67], [-7.88, 5.14, 22.82], [-7.01, 2.33, 22.82], [-6.32, 4.23, 23.96], [-8.57, 1.41, 23.96], [-6.99, 0.48, 25.07], [-7.85, 3.31, 25.16], [-5.16, 4.65, 26.25], [-9.8, 1.92, 26.22], [-8.69, 3.57, 26.99], [-6.07, 0.67, 26.85], [-7.66, 5.05, 27.57], [-7.37, 2.01, 27.47], [-5.33, 0.46, 28.61], [-9.28, 3.07, 28.73], [-8.44, 1.15, 29.18], [-1.0, 4.17, 53.62], [-9.27, 5.11, 52.09], [-1.0, 4.17, 50.56], [-9.27, 5.09, 47.49], [-1.0, 4.16, 45.96], [-9.27, 5.09, 44.43], [-1.0, 4.16, 41.35], [-9.27, 5.09, 39.82], [-1.0, 4.16, 38.29], [-9.29, 5.1, 35.23], [-1.01, 4.16, 33.7], [-9.28, 5.1, 32.17], [-4.31, 4.17, 53.62], [-2.65, 5.11, 52.09], [-4.31, 4.17, 50.56], [-2.66, 5.09, 47.49], [-4.31, 4.16, 45.96], [-2.66, 5.09, 44.43], [-4.31, 4.16, 41.35], [-2.65, 5.09, 39.82], [-4.31, 4.16, 38.29], [-2.66, 5.1, 35.23], [-4.32, 4.17, 33.7], [-2.67, 5.09, 32.17], [-2.65, 1.35, 53.62], [-1.0, 2.29, 52.09], [-2.65, 1.36, 50.56], [-1.0, 2.28, 47.49], [-2.65, 1.34, 45.96], [-1.0, 2.28, 44.43], [-2.65, 1.34, 41.35], [-1.0, 2.28, 39.82], [-2.65, 1.34, 38.29], [-1.01, 2.28, 35.23], [-2.66, 1.34, 33.7], [-1.01, 2.28, 32.16], [-7.62, 4.17, 53.62], [-5.96, 5.11, 52.09], [-7.62, 4.17, 50.56], [-5.96, 5.09, 47.49], [-7.62, 4.16, 45.96], [-5.96, 5.09, 44.43], [-7.62, 4.16, 41.35], [-5.96, 5.09, 39.82], [-7.62, 4.16, 38.29], [-5.97, 5.1, 35.24], [-7.62, 4.18, 33.7], [-5.97, 5.1, 32.16], [-5.96, 1.35, 53.62], [-4.31, 2.29, 52.09], [-5.96, 1.36, 50.56], [-4.31, 2.28, 47.49], [-5.96, 1.34, 45.96], [-4.31, 2.28, 44.43], [-5.96, 1.34, 41.35], [-4.31, 2.28, 39.82], [-5.96, 1.34, 38.29], [-4.32, 2.28, 35.23], [-5.97, 1.34, 33.7], [-4.33, 2.28, 32.18], [-9.27, 1.35, 53.62], [-7.62, 2.29, 52.09], [-9.27, 1.36, 50.56], [-7.62, 2.28, 47.49], [-9.27, 1.34, 45.96], [-7.62, 2.28, 44.43], [-9.27, 1.34, 41.35], [-7.61, 2.28, 39.82], [-9.27, 1.34, 38.29], [-7.63, 2.29, 35.23], [-9.29, 1.35, 33.7], [-7.62, 2.29, 32.19]], "relaxed_positions_A": [[-1.39, 4.12, 6.86], [-4.66, 5.0, 7.58], [-0.61, 2.3, 7.44], [-2.52, 0.7, 8.69], [-2.39, 3.68, 8.67], [-1.25, 1.94, 9.24], [-3.83, 4.87, 9.33], [-4.99, 0.69, 10.01], [-9.87, 3.45, 9.96], [-2.94, 5.13, 11.11], [-2.09, 2.34, 11.01], [-1.36, 4.23, 12.21], [-3.6, 1.41, 12.21], [-2.04, 0.49, 13.35], [-2.92, 3.31, 13.35], [-0.04, 4.84, 14.5], [-4.93, 2.02, 14.5], [-3.72, 3.58, 15.15], [-1.24, 0.76, 15.15], [-2.45, 4.84, 15.79], [-2.52, 2.02, 15.79], [-0.44, 0.49, 16.94], [-4.52, 3.31, 16.94], [-1.12, 4.23, 18.09], [-3.84, 1.41, 18.09], [-4.52, 5.14, 19.23], [-0.44, 2.33, 19.23], [-2.52, 0.79, 20.38], [-2.45, 3.61, 20.38], [-1.24, 2.05, 21.02], [-3.72, 4.87, 21.02], [-4.93, 0.79, 21.67], [-0.04, 3.61, 21.67], [-2.92, 5.14, 22.82], [-2.04, 2.33, 22.82], [-1.36, 4.23, 23.96], [-3.6, 1.41, 23.96], [-2.02, 0.49, 25.07], [-2.89, 3.32, 25.18], [-0.22, 4.61, 26.28], [-4.82, 1.9, 26.25], [-3.73, 3.57, 27.0], [-1.12, 0.64, 26.85], [-2.74, 5.09, 27.58], [-2.39, 2.03, 27.48], [-0.41, 0.44, 28.64], [-4.3, 3.07, 28.74], [-3.47, 1.14, 29.16], [-6.35, 4.12, 6.86], [-9.62, 5.0, 7.58], [-5.57, 2.3, 7.44], [-7.48, 0.7, 8.69], [-7.35, 3.68, 8.67], [-6.22, 1.94, 9.24], [-8.79, 4.87, 9.33], [-0.02, 0.69, 10.01], [-4.91, 3.45, 9.96], [-7.91, 5.13, 11.11], [-7.05, 2.34, 11.01], [-6.32, 4.23, 12.21], [-8.57, 1.41, 12.21], [-7.01, 0.49, 13.35], [-7.88, 3.31, 13.35], [-5.0, 4.84, 14.5], [-9.89, 2.02, 14.5], [-8.69, 3.58, 15.15], [-6.2, 0.76, 15.15], [-7.41, 4.84, 15.79], [-7.48, 2.02, 15.79], [-5.4, 0.49, 16.94], [-9.49, 3.31, 16.94], [-6.08, 4.23, 18.09], [-8.8, 1.41, 18.09], [-9.49, 5.14, 19.23], [-5.4, 2.33, 19.23], [-7.48, 0.79, 20.38], [-7.41, 3.61, 20.38], [-6.2, 2.05, 21.02], [-8.69, 4.87, 21.02], [-9.89, 0.79, 21.67], [-5.0, 3.61, 21.67], [-7.88, 5.14, 22.82], [-7.01, 2.33, 22.82], [-6.32, 4.23, 23.96], [-8.57, 1.41, 23.96], [-6.98, 0.49, 25.07], [-7.85, 3.31, 25.18], [-5.18, 4.62, 26.27], [-9.78, 1.89, 26.26], [-8.69, 3.55, 27.0], [-6.08, 0.65, 26.85], [-7.7, 5.08, 27.59], [-7.35, 2.02, 27.48], [-5.35, 0.45, 28.63], [-9.26, 3.06, 28.75], [-8.44, 1.11, 29.15], [-1.01, 4.2, 53.68], [-9.28, 5.13, 52.15], [-1.01, 4.2, 50.62], [-9.29, 5.12, 47.55], [-1.01, 4.18, 46.02], [-9.28, 5.12, 44.49], [-1.01, 4.18, 41.41], [-9.28, 5.12, 39.88], [-1.01, 4.18, 38.35], [-9.29, 5.11, 35.24], [-1.01, 4.16, 33.71], [-9.28, 5.1, 32.19], [-4.32, 4.2, 53.68], [-2.67, 5.13, 52.15], [-4.32, 4.2, 50.62], [-2.67, 5.12, 47.55], [-4.32, 4.18, 46.02], [-2.67, 5.12, 44.49], [-4.32, 4.18, 41.41], [-2.66, 5.12, 39.88], [-4.32, 4.18, 38.35], [-2.66, 5.1, 35.24], [-4.32, 4.17, 33.72], [-2.67, 5.09, 32.19], [-2.67, 1.38, 53.68], [-1.01, 2.31, 52.15], [-2.67, 1.38, 50.62], [-1.01, 2.3, 47.55], [-2.67, 1.37, 46.02], [-1.01, 2.3, 44.49], [-2.66, 1.37, 41.41], [-1.01, 2.3, 39.88], [-2.66, 1.37, 38.35], [-1.01, 2.28, 35.23], [-2.66, 1.35, 33.71], [-1.01, 2.28, 32.17], [-7.63, 4.2, 53.68], [-5.98, 5.13, 52.15], [-7.63, 4.2, 50.62], [-5.98, 5.12, 47.55], [-7.63, 4.18, 46.02], [-5.98, 5.12, 44.49], [-7.63, 4.18, 41.41], [-5.97, 5.12, 39.88], [-7.63, 4.18, 38.35], [-5.97, 5.11, 35.25], [-7.63, 4.18, 33.72], [-5.97, 5.11, 32.18], [-5.97, 1.38, 53.68], [-4.32, 2.31, 52.15], [-5.98, 1.38, 50.62], [-4.32, 2.3, 47.55], [-5.98, 1.37, 46.02], [-4.32, 2.3, 44.49], [-5.97, 1.37, 41.41], [-4.32, 2.3, 39.88], [-5.97, 1.37, 38.35], [-4.32, 2.29, 35.24], [-5.97, 1.35, 33.72], [-4.33, 2.29, 32.2], [-9.28, 1.38, 53.68], [-7.63, 2.31, 52.15], [-9.28, 1.38, 50.62], [-7.63, 2.3, 47.55], [-9.28, 1.37, 46.02], [-7.63, 2.3, 44.49], [-9.28, 1.37, 41.41], [-7.63, 2.3, 39.88], [-9.28, 1.37, 38.35], [-7.63, 2.29, 35.24], [-9.29, 1.35, 33.71], [-7.62, 2.3, 32.2]], "largest_force_eV_per_A": 0.022}, "notes_on_the_results": {"warnings": ["BiTaO₄'s bare levels, and so the dipole, are those of its partly filled plane, and may be far from a real surface's. So may the line-up, where the crystals hardly bond."]}, "run_times": ["structure search with the learned potential PET-MAD and D3 (168 atoms): 277 s on 16 vCPUs (AMD EPYC).", "r²SCAN+rVV10 potentials and edges of a bulk crystal in our DFT code, 2 runs (6 to 24 atoms): 6 to 7 s each on 16 vCPUs (AMD EPYC).", "HSE06 band edges of a bulk crystal in our DFT code (24 atoms): 16 s on 60 vCPUs (AMD EPYC).", "HSE06 band edges of a bulk crystal in our DFT code (6 atoms): 10 s on 16 vCPUs (AMD EPYC).", "r²SCAN+rVV10 relaxation of a slab in our DFT code, 3 runs (72 to 168 atoms): 58 to 529 s each on 16 vCPUs (AMD EPYC, Intel Xeon).", "r²SCAN+rVV10 single point of a slab in our DFT code, 3 runs (72 to 168 atoms): 23 to 221 s each on 16 vCPUs (AMD EPYC, Intel Xeon)."]}